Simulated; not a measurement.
{"series": "W clusters on bare RuAl(110)", "what_changes": "the number of atoms", "about": "These values are gathered from the members' own records, and the series may have further members that aren't given here. A pair of members is compared in the methods that have both. The methods disagree on it if two put it in opposite orders, each by more than any stated margin, and it's otherwise too close to tell if one is within that margin. Signs are counted likewise. A percentage is null where the mean size is within the margin. Agreement between methods doesn't show that they're right.", "quantities": [{"quantity": "binding of the last atom, against a lone adatom, in eV", "methods_and_checks": ["Slab DFT in our DFT code, on the lowest flat and heaped clusters that a search with learned potentials and DFT found. Each semilocal method relaxed those, and any hybrid's or VASP's values are single points. A positive binding is a gain. One that breaks or much stretches a bond of the slab counts as reacted, and is used only where no other was found, or where most clusters react. A cluster is heaped if an atom sits on top of others, or stands over 1.2 Å above one and clearly further from the slab, so an upright one counts. Any other is called flat, and can be tilted, puckered or even three-dimensional. Either may be a saddle. This method missed our own marks against measurements. In r²SCAN+rVV10, dimers' binding on metals had a median error of 47% (0.09 eV; always guessing the measured median gives 34%), too strong in 6 of 14, with the right sign in 10 of 11 changes over 0.1 eV. Lone atoms' binding, nearly all on metals, had a median error of 26% (0.53 eV; always guessing the measured median gives 15%), too strong in 21 of 26, with the right sign in 48 of 62 changes over 0.1 eV. Whether the flat cluster of six is the lower gave the observed wetting in 50 of 59 pairs, and wrongly said 'wets' in 9 and 'does not wet' in 0, while guessing that metals alone are wetted gets 50. No nitride, silica or passivated face was among these. The search can miss a form's lowest cluster, and the slab, its mesh or a sheet's cell can be too small. A search of twice the effort from another seed, on 25 random pairs whose surface mostly stays intact, ended over 0.1 eV lower for 8 of 129 structures and as much higher for 1 (by at most 1.2 eV, or 11% of that one's binding against free atoms). It found 6 forms that the first hadn't, and missed 3. With a denser mesh (and a metal one layer thicker) or a wider sheet, the binding per atom of 12 clusters of four against free atoms moved by at most 0.09 eV (2%). Heaped less flat moved by at most 0.11 eV (10% of its mean size), but for one case whose new search missed the lowest heap, by 2.0 eV."], "members": [{"member": "2 atoms", "note": "Its own record lists doubts.", "PBEsol": 0.22, "RPBE": 0.4}, {"member": "3 atoms", "note": "Its own record lists doubts.", "PBEsol": 0.22, "RPBE": 0.35}, {"member": "4 atoms", "note": "Its own record lists doubts.", "PBEsol": 0.6, "RPBE": 0.63}, {"member": "5 atoms", "note": "Its own record lists doubts.", "PBEsol": 1.21, "r²SCAN+rVV10": 1.25, "RPBE": 1.28}, {"member": "6 atoms", "note": "Its own record lists doubts.", "PBEsol": 0.22, "RPBE": 0.3}]}, {"quantity": "energy per atom over the bulk metal, in eV", "methods_and_checks": ["Slab DFT in our DFT code, on the lowest flat and heaped clusters that a search with learned potentials and DFT found. Each semilocal method relaxed those, and any hybrid's or VASP's values are single points. A positive binding is a gain. One that breaks or much stretches a bond of the slab counts as reacted, and is used only where no other was found, or where most clusters react. A cluster is heaped if an atom sits on top of others, or stands over 1.2 Å above one and clearly further from the slab, so an upright one counts. Any other is called flat, and can be tilted, puckered or even three-dimensional. Either may be a saddle. This method missed our own marks against measurements. In r²SCAN+rVV10, dimers' binding on metals had a median error of 47% (0.09 eV; always guessing the measured median gives 34%), too strong in 6 of 14, with the right sign in 10 of 11 changes over 0.1 eV. Lone atoms' binding, nearly all on metals, had a median error of 26% (0.53 eV; always guessing the measured median gives 15%), too strong in 21 of 26, with the right sign in 48 of 62 changes over 0.1 eV. Whether the flat cluster of six is the lower gave the observed wetting in 50 of 59 pairs, and wrongly said 'wets' in 9 and 'does not wet' in 0, while guessing that metals alone are wetted gets 50. No nitride, silica or passivated face was among these. The search can miss a form's lowest cluster, and the slab, its mesh or a sheet's cell can be too small. A search of twice the effort from another seed, on 25 random pairs whose surface mostly stays intact, ended over 0.1 eV lower for 8 of 129 structures and as much higher for 1 (by at most 1.2 eV, or 11% of that one's binding against free atoms). It found 6 forms that the first hadn't, and missed 3. With a denser mesh (and a metal one layer thicker) or a wider sheet, the binding per atom of 12 clusters of four against free atoms moved by at most 0.09 eV (2%). Heaped less flat moved by at most 0.11 eV (10% of its mean size), but for one case whose new search missed the lowest heap, by 2.0 eV."], "members": [{"member": "2 atoms", "note": "Its own record lists doubts.", "PBEsol": 1.84, "r²SCAN+rVV10": 1.94, "RPBE": 1.75}, {"member": "3 atoms", "note": "Its own record lists doubts.", "PBEsol": 1.8, "r²SCAN+rVV10": 1.9, "RPBE": 1.7}, {"member": "4 atoms", "note": "Its own record lists doubts.", "PBEsol": 1.69, "r²SCAN+rVV10": 1.81, "RPBE": 1.61}, {"member": "5 atoms", "note": "Its own record lists doubts.", "PBEsol": 1.5, "r²SCAN+rVV10": 1.62, "RPBE": 1.42}, {"member": "6 atoms", "note": "Its own record lists doubts.", "PBEsol": 1.54, "r²SCAN+rVV10": 1.62, "RPBE": 1.46}], "agreement": {"margin": 0.04, "all methods": {"on_each_member's_sign": {"agree": 5, "disagree": 0}, "on_each_pair's_order": {"agree": 8, "disagree": 0, "too_close_to_tell": 2}}, "r²SCAN+rVV10 against PBEsol": {"on_each_member's_sign": {"agree": 5, "disagree": 0}, "on_each_pair's_order": {"agree": 8, "disagree": 0, "too_close_to_tell": 2}, "mean_difference": 0.104, "mean_absolute_difference_as_percent_of_the_mean_size": 6.2, "mean_absolute_difference_in_changes_between_members_as_percent_of_their_mean_size": 10.6}, "RPBE against PBEsol": {"on_each_member's_sign": {"agree": 5, "disagree": 0}, "on_each_pair's_order": {"agree": 8, "disagree": 0, "too_close_to_tell": 2}, "mean_difference": -0.086, "mean_absolute_difference_as_percent_of_the_mean_size": 5.1, "mean_absolute_difference_in_changes_between_members_as_percent_of_their_mean_size": 5.3}}}, {"quantity": "heaped less flat, for the whole cluster (positive if flat is lower), in eV", "methods_and_checks": ["Slab DFT in our DFT code, on the lowest flat and heaped clusters that a search with learned potentials and DFT found. Each semilocal method relaxed those, and any hybrid's or VASP's values are single points. A positive binding is a gain. One that breaks or much stretches a bond of the slab counts as reacted, and is used only where no other was found, or where most clusters react. A cluster is heaped if an atom sits on top of others, or stands over 1.2 Å above one and clearly further from the slab, so an upright one counts. Any other is called flat, and can be tilted, puckered or even three-dimensional. Either may be a saddle. This method missed our own marks against measurements. In r²SCAN+rVV10, dimers' binding on metals had a median error of 47% (0.09 eV; always guessing the measured median gives 34%), too strong in 6 of 14, with the right sign in 10 of 11 changes over 0.1 eV. Lone atoms' binding, nearly all on metals, had a median error of 26% (0.53 eV; always guessing the measured median gives 15%), too strong in 21 of 26, with the right sign in 48 of 62 changes over 0.1 eV. Whether the flat cluster of six is the lower gave the observed wetting in 50 of 59 pairs, and wrongly said 'wets' in 9 and 'does not wet' in 0, while guessing that metals alone are wetted gets 50. No nitride, silica or passivated face was among these. The search can miss a form's lowest cluster, and the slab, its mesh or a sheet's cell can be too small. A search of twice the effort from another seed, on 25 random pairs whose surface mostly stays intact, ended over 0.1 eV lower for 8 of 129 structures and as much higher for 1 (by at most 1.2 eV, or 11% of that one's binding against free atoms). It found 6 forms that the first hadn't, and missed 3. With a denser mesh (and a metal one layer thicker) or a wider sheet, the binding per atom of 12 clusters of four against free atoms moved by at most 0.09 eV (2%). Heaped less flat moved by at most 0.11 eV (10% of its mean size), but for one case whose new search missed the lowest heap, by 2.0 eV."], "members": [{"member": "3 atoms", "note": "Its own record lists doubts.", "PBEsol": 2.38, "r²SCAN+rVV10": 2.55, "RPBE": 2.12}, {"member": "4 atoms", "note": "Its own record lists doubts.", "PBEsol": 1.2, "r²SCAN+rVV10": 1.2, "RPBE": 0.98}, {"member": "5 atoms", "note": "Its own record lists doubts.", "PBEsol": -0.52, "RPBE": -0.53}, {"member": "6 atoms", "note": "Its own record lists doubts.", "PBEsol": 0.03, "r²SCAN+rVV10": 0.16, "RPBE": -0.16}]}]}